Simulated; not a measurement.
{"material": "P6₃/mmc ZrNi₃(10-11) on I4/mmm Sr₂TiO₄(110)", "family": "metals on semiconductors and insulators", "design": {"substrate": "Sr2TiO4", "film": "ZrNi3", "fit": 1}, "method": "One abrupt interface between two stoichiometric slabs in vacuum, at 0 K, with the film strained to the substrate. Indices are on the axes of each space group's standard setting. Each crystal was relaxed beforehand in r²SCAN+rVV10 in VASP. The learned potential PET-MAD ranked its faces and endings, and with D3 chose the arrangement, and but for magnetic metals and some other magnets set the film's thinning and inner displacements and each slab's far face, which DFT holds as they are. r²SCAN+rVV10 in our DFT code (PAW, 480 eV, dipole correction) relaxed up to 6 Å on each side of the interface, and the same atoms of each slab alone, for up to three pairs of endings. The values are those of the pair with the highest work of separation less the cost of its two cuts, which is the potential's less what the bare slabs gain in DFT. Band edges are those of the unstrained bulk crystals in HSE06, plus any spin–orbit shift from r²SCAN in VASP, lined up by the atoms' potentials in each slab's middle, and followed to the interface along any field there.", "check_against_measurements": {"summary": "The barriers were compared with published measurements on 249 pairs, whatever face was measured and with a pair's two barriers related by its measured gap, and were 0.45 eV off for electrons and 0.53 for holes (root mean square), with the largest misses on wide gaps. Their differences between two substrates under one metal beat predicting none, though for electrons only narrowly without the gaps of over 5 eV, but those between two metals on one substrate didn't: they were 0.44 eV off against 0.38, though 70% of those measured at 0.2 eV or more had the right sign. The works were compared with those of 62 pairs, mostly from liquid drops on ceramics or glass and then raised by 28% (the median by which the solid metals' calculated surface energies exceed their liquids' measured surface tensions), and were 0.76 J/m² too high on average, most of all on nitrides, SiC and diamond, and their differences were worse than predicting none (1.04 against 0.54 J/m²). The dipole is unchecked. Where two metals' barriers were calculated to differ by 0.65 eV or more, the measured difference was typically a third of that, so a ranking of metals is the calculation's, and may not hold in real contacts. The 25 electron barriers that were calculated at 0.6 eV or less, with 1.5 eV or more for holes, were 0.5 eV too low on average. About a fifth of the library was added after this comparison: most of its magnets, ordered alloys and semimetals, every crystal of over 24 atoms, and those with Pr, Nd or a noble gas. Eleven electron barriers with those metals, seven of them Cr's, were then 0.77 eV off, or 0.43 without Cr on BN, which was 2.2 eV too low. Three more were stopped unfinished.", "properties": {"electron barrier": {"bar": "missed, with an error in a change of substrate of 0.63 eV, against a bar of 0.40 and 1.31 for predicting no change", "least_change_taken_as_resolved": "0.65 eV"}, "hole barrier": {"bar": "missed, with an error in a change of substrate of 0.80 eV, against a bar of 0.40 and 1.71 for predicting no change", "least_change_taken_as_resolved": "0.8 eV"}}, "failed": {"a barrier's change between two metals on one substrate": "an error of 0.44 eV, against a bar of 0.40 and 0.38 for predicting no change", "work of separation": "an error in a change of 1.04 J/m², against a bar of 0.45 and 0.54 for predicting no change"}}, "known_limit": "Against measurements of liquid metals on crystals with a gap, this method's works of separation did worse than predicting no change. They are those of ideal, clean faces, and can be many times the measured ones, above all on diamond, SiC and nitrides. Our DFT code often warns that a k-mesh, which is shifted off Γ, lacks the crystal's symmetry. For 107 bulk crystals with that warning, the HSE06 gaps were within 0.1 eV of VASP's. Its effect on the slabs is untested.", "warnings": ["Nothing tests how far the two crystals would react in time, or whether this interface could be grown. Other faces, endings or oxygen contents can give very different values."], "caution": "Some of these results are doubtful; see the notes after them.", "substrate": {"formula": "Sr2TiO4", "space_group": "I4/mmm", "lattice_lengths_A": [3.881, 3.881, 12.579], "face": "(110)", "cells_in_the_ending": 1, "outer_planes_before_relaxing": "O, Sr₂TiO₂ at 1.4 Å, O₂ at 2.7 Å (the cut goes through a plane of O₂, and leaves it partly filled, with O)", "on_the_relaxed_bare_face": "each element's outermost atom lies at a depth of 0.0 Å for O, 1.1 Å for Ti and 1.1 Å for Sr", "hse06_gap_eV": 3.53, "r2scan_rvv10_gap_without_spin_orbit_coupling_eV": 2.43, "spin_orbit_coupling_included": true, "bare_ionisation_energy_eV": 6.52, "bare_electron_affinity_eV": 2.99}, "film": {"formula": "ZrNi3", "space_group": "P6_3/mmc", "lattice_lengths_A": [5.248, 5.248, 4.263], "face": "(10-11)", "cells_in_the_ending": 1, "outer_planes_before_relaxing": "ZrNi, ZrNi at 0.5 Å, Ni₂ at 1.5 Å, Ni₂ at 2.1 Å", "on_the_relaxed_bare_face": "each element's outermost atom lies at a depth of 0.0 Å for Zr and 0.1 Å for Ni", "note": "The lattice lengths are the unstrained crystal's, and the bare levels the strained film's.", "bare_work_function_eV": 3.77}, "fit": "1 cell of ZrNi₃(10-11) on 1 of Sr₂TiO₄(110), with [1-210] along [1-10], in 34.5 Å² and 81 atoms; the film is strained by +4.6% and +0.9% in the plane and −2.4% along its normal", "values": {"electron_barrier_eV": 0.01, "hole_barrier_eV": 3.53, "work_of_separation_J_per_m2": 1.91, "shortest_distance_across_A": 2.06, "interface_dipole_eV": 0.77}, "standard_errors": {"electron_barrier_eV": 0.2, "hole_barrier_eV": 0.2, "interface_dipole_eV": 0.2}, "definitions": {"electron_barrier_eV": "The substrate's conduction edge less the Fermi level.", "hole_barrier_eV": "The Fermi level less the substrate's valence edge.", "work_of_separation_J_per_m2": "The energy to part the interface into two relaxed slabs, with the film still strained.", "shortest_distance_across_A": "The shortest distance between an atom of the substrate and one of the film.", "interface_dipole_eV": "How far joining raises the film's levels against the substrate's, from where a common vacuum level puts them.", "standard_errors": "Rough allowances for tied endings, a field in a slab, charge in r²SCAN's bands or a semimetal's gap on the k-mesh. They aren't statistical, and leave out the method's own error."}, "search": ["the learned potential PET-MAD, with D3's dispersion, relaxed 30 placings of 3 pairs of endings, and has a work of separation of 2.15 J/m² for this one", "Sr₂TiO₄ ends, before relaxing and in one cell of its face, in O, Sr₂TiO₂ at 1.4 Å, O₂ at 2.7 Å (the cut goes through a plane of O₂, and leaves it partly filled, with O)", "ZrNi₃ ends, before relaxing and in one cell of its face, in ZrNi, ZrNi at 0.5 Å, Ni₂ at 1.5 Å, Ni₂ at 2.1 Å"], "other_endings": ["in the same DFT with ZrNi₃ ending in Ni₂, ZrNi at 1.0 Å, ZrNi at 1.5 Å, Ni₂ at 2.5 Å, which ranks 0.06 J/m² behind: electron barrier 0.19 eV, hole barrier 3.35 eV, dipole +1.19 eV and work of separation 1.76 J/m², with a bare work function of 4.37 eV for ZrNi₃ and Ni–O nearest across (its joined cell's furthest atom, of O, moved 0.47 Å; less sure, for charge in r²SCAN's own bands)", "in the same DFT with ZrNi₃ ending in Ni₂, Ni₂ at 0.6 Å, ZrNi at 1.6 Å, ZrNi at 2.1 Å, which ranks 0.36 J/m² behind: electron barrier 0.13 eV, hole barrier 3.41 eV, dipole +1.57 eV and work of separation 1.56 J/m², with a bare work function of 4.69 eV for ZrNi₃ and Ni–O nearest across (its joined cell's furthest atom, of Ni, moved 0.56 Å; less sure, for charge in r²SCAN's own bands)"], "bonding": "shortest distance across 2.06 Å (Ni–O, the film's atom first); contacts within 1.17 times their covalent radii and 0.7 Å of both atoms' shortest: Ni–O 2.9 per nm² at 2.06 Å, Zr–O 8.7 per nm² at 2.10–2.66 Å, Ni–Ti 2.9 per nm² at 2.63 Å, Ni–Sr 2.9 per nm² at 2.95 Å", "structure": {"cell_A": [[5.489, 0.0, 0.0], [-2.744, 6.289, 0.0], [0.0, 0.0, 44.8]], "symbols": "O Sr Sr Ti O O O O Sr Sr Ti O O O O Sr Sr Ti O O O O Sr Sr Ti O O O O Sr Sr Ti O O O O Sr Sr Ti O O O O Sr Sr Ti O O O Ni Ni Ni Ni Zr Ni Ni Zr Ni Ni Ni Ni Zr Ni Ni Zr Ni Ni Ni Ni Zr Ni Ni Zr Ni Ni Ni Ni Zr Ni Ni Zr", "substrate_atoms": 49, "positions_from_the_learned_potential_A": [[1.04, 6.29, 6.94], [-0.07, 4.39, 8.08], [2.68, 1.9, 8.07], [2.47, 6.29, 8.0], [0.15, 1.89, 8.0], [2.9, 4.4, 8.0], [-1.2, 6.29, 9.29], [1.52, 6.29, 9.55], [2.75, 4.47, 10.8], [0.01, 1.82, 10.8], [2.71, 0.0, 10.74], [2.78, 2.0, 10.75], [0.03, 4.29, 10.76], [1.36, 6.29, 12.19], [1.36, 0.0, 12.11], [-0.0, 4.46, 13.52], [2.74, 1.83, 13.52], [0.0, 0.0, 13.52], [-0.0, 1.99, 13.52], [2.74, 4.3, 13.52], [1.37, 0.0, 14.89], [4.12, 0.0, 14.89], [2.74, 4.46, 16.26], [-0.0, 1.83, 16.26], [2.74, 0.0, 16.26], [2.74, 1.99, 16.26], [0.0, 4.3, 16.26], [4.12, 0.0, 17.63], [1.37, 0.0, 17.63], [-0.0, 4.46, 19.0], [2.74, 1.83, 19.0], [0.0, 0.0, 19.0], [-0.0, 1.99, 19.0], [2.74, 4.3, 19.0], [1.35, 0.01, 20.44], [4.1, 0.01, 20.4], [2.77, 4.47, 21.69], [0.0, 1.83, 21.67], [0.02, 6.24, 21.77], [2.74, 1.97, 21.85], [-0.03, 4.29, 21.71], [1.42, 6.16, 23.12], [-1.29, 6.18, 23.3], [0.05, 4.42, 24.49], [2.78, 1.89, 24.4], [-0.0, 0.18, 24.49], [0.01, 1.99, 24.18], [2.75, 4.31, 24.88], [3.98, 0.15, 25.83], [3.95, 1.04, 37.86], [1.35, 1.04, 37.86], [-1.6, 4.83, 37.45], [1.41, 4.83, 37.45], [-0.09, 2.77, 36.56], [2.65, 2.8, 36.58], [5.39, 0.11, 36.08], [2.65, 0.06, 35.97], [1.44, 4.35, 35.05], [-1.63, 4.35, 35.05], [3.9, 1.89, 34.49], [1.4, 1.89, 34.49], [2.65, 6.14, 33.49], [-0.1, 6.2, 33.39], [2.65, 3.47, 33.07], [-0.1, 3.52, 33.02], [1.4, 1.48, 32.02], [3.89, 1.48, 32.02], [1.16, 5.27, 31.46], [-1.35, 5.28, 31.47], [2.64, 3.22, 30.51], [-0.09, 3.21, 30.41], [2.66, 0.54, 30.03], [-0.09, 0.62, 29.85], [-1.33, 4.84, 29.11], [1.14, 4.84, 29.08], [1.35, 2.36, 28.33], [3.93, 2.34, 28.4], [2.65, 0.24, 27.45], [-0.0, 0.94, 26.96], [-0.14, 3.83, 27.35], [2.68, 4.47, 26.96]], "relaxed_positions_A": [[1.04, 6.29, 6.94], [-0.07, 4.39, 8.08], [2.68, 1.9, 8.07], [2.47, 6.29, 8.0], [0.15, 1.89, 8.0], [2.9, 4.4, 8.0], [-1.2, 6.29, 9.29], [1.52, 6.29, 9.55], [2.75, 4.47, 10.8], [0.01, 1.82, 10.8], [2.71, 0.0, 10.74], [2.78, 2.0, 10.75], [0.03, 4.29, 10.76], [1.36, 6.29, 12.19], [1.36, 0.0, 12.11], [0.0, 4.46, 13.52], [2.74, 1.83, 13.52], [0.0, 0.0, 13.52], [0.0, 1.99, 13.52], [2.74, 4.3, 13.52], [1.37, 0.0, 14.89], [4.12, 0.0, 14.89], [2.74, 4.46, 16.26], [0.0, 1.83, 16.26], [2.74, 0.0, 16.26], [2.74, 1.99, 16.26], [0.0, 4.3, 16.26], [4.12, 0.0, 17.63], [1.37, 0.0, 17.63], [0.0, 4.46, 19.0], [2.74, 1.83, 19.0], [0.0, 0.0, 19.0], [0.0, 1.99, 19.0], [2.74, 4.3, 19.0], [1.35, 0.01, 20.44], [4.09, 0.0, 20.39], [2.76, 4.47, 21.69], [-0.01, 1.83, 21.66], [0.0, 6.24, 21.76], [2.75, 1.97, 21.86], [-0.03, 4.28, 21.7], [1.43, 6.13, 23.12], [-1.29, 6.18, 23.3], [0.04, 4.4, 24.5], [2.77, 1.88, 24.41], [-0.03, 0.17, 24.46], [-0.0, 1.99, 24.17], [2.78, 4.31, 24.87], [4.01, 0.12, 25.84], [3.97, 1.1, 37.88], [1.37, 1.1, 37.88], [-1.58, 4.88, 37.47], [1.43, 4.88, 37.47], [-0.08, 2.83, 36.58], [2.67, 2.86, 36.6], [5.41, 0.16, 36.1], [2.67, 0.11, 35.99], [1.46, 4.41, 35.07], [-1.61, 4.41, 35.07], [3.91, 1.95, 34.51], [1.42, 1.95, 34.51], [2.67, 6.19, 33.51], [-0.08, 6.26, 33.41], [2.67, 3.52, 33.09], [-0.08, 3.58, 33.04], [1.42, 1.53, 32.04], [3.91, 1.53, 32.04], [1.18, 5.32, 31.47], [-1.34, 5.32, 31.47], [2.66, 3.26, 30.53], [-0.08, 3.26, 30.42], [2.67, 0.59, 30.06], [-0.07, 0.67, 29.88], [-1.32, 4.88, 29.1], [1.17, 4.88, 29.08], [1.38, 2.37, 28.35], [3.93, 2.37, 28.41], [2.69, 0.25, 27.48], [0.05, 0.9, 26.98], [-0.12, 3.84, 27.4], [2.7, 4.47, 26.96]], "largest_force_eV_per_A": 0.016}, "notes_on_the_results": {"warnings": ["Sr₂TiO₄'s bare levels, and so the dipole, are those of its partly filled plane, and may be far from a real surface's. So may the line-up, where the crystals hardly bond.", "The Fermi level has reached r²SCAN's own conduction band, whose carriers hold it back, so the barriers are less sure. The edges are read just behind the relaxed atoms."]}, "run_times": ["structure search with the learned potential PET-MAD and D3 (81 atoms): 217 s on 16 vCPUs (AMD EPYC).", "r²SCAN+rVV10 potentials and edges of a bulk crystal in our DFT code (7 atoms): 4 s on 16 vCPUs (AMD EPYC).", "HSE06 band edges of a bulk crystal in our DFT code (7 atoms): 5 s on 16 vCPUs (AMD EPYC).", "r²SCAN+rVV10 relaxation of a slab in our DFT code, 7 runs (32 to 81 atoms): 53 to 396 s each on 16 vCPUs (AMD EPYC, Intel Xeon).", "r²SCAN+rVV10 single point of a slab in our DFT code, 7 runs (32 to 81 atoms): 36 to 300 s each on 16 vCPUs (AMD EPYC, Intel Xeon)."]}